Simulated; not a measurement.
{"formula": "Ba3Sr2Ti5O15", "space_group": "C2/m", "property": "relaxed structure and ground state", "method": {"name": "AM05", "program": "VASP 6.6.1", "in_general": "The crystal is relaxed with density functional theory in VASP, a plane-wave PAW code, using AM05, a GGA functional, with spin. DFT starts from a learned potential's guess (PET-MAD or PET-OMat) where that lies near the starting structure, and from the starting structure too where the guess goes far. A few collinear magnetic orders are tried wherever a moment survives, and the relaxation keeps the starting symmetry unless such an order lowers it. All this is at 0 K, for perfectly ordered crystals, without zero-point energy, spin–orbit coupling, a Hubbard U or long-range dispersion forces. VASP gives the energies, forces and stresses, and our own optimiser moves the atoms and the cell, with the stress corrected for the finite cutoff.", "caveats": ["The real crystal has Ba and Sr at random. This is an ordered model of it, in a supercell of five formula units, which isn't cubic."]}, "values": {"volume_Å3_per_atom": 12.28, "density_g_per_cm3": 5.77, "band_gap_eV": 1.8, "least_direct_gap_eV": 1.92, "magnetic_order": "none"}, "structure": {"cell": {"a": 16.726, "b": 5.58, "c": 6.834, "beta": 105.8}, "sites": [["Ba", "2a", 0, 0, 0], ["Ba", "4i", 0.4001, 0, 0.6013], ["Sr", "4i", 0.1997, 0, 0.8009], ["Ti", "2c", 0, 0, 0.5], ["Ti", "4i", 0.201, 0, 0.2999], ["Ti", "4i", 0.398, 0, 0.0995], ["O", "2b", 0, 0.5, 0], ["O", "4f", 0.25, 0.25, 0.5], ["O", "4i", 0.1005, 0, 0.3994], ["O", "4i", 0.2994, 0, 0.199], ["O", "8j", 0.0521, 0.2477, 0.7002], ["O", "8j", 0.1531, 0.2504, 0.0973]], "relaxed_in": "AM05", "starting_structure": "a guess, made by putting Sr on some of the Ba sites of a supercell of BaTiO3", "before_relaxation": {"space_group": "C2/m", "cell": {"a": 16.793, "b": 5.598, "c": 6.856, "beta": 105.79}, "sites": [["Ba", "2a", 0, 0, 0], ["Ba", "4i", 0.4, 0, 0.6], ["Sr", "4i", 0.2, 0, 0.8], ["Ti", "2c", 0, 0, 0.5], ["Ti", "4i", 0.2, 0, 0.3], ["Ti", "4i", 0.4, 0, 0.1], ["O", "2b", 0, 0.5, 0], ["O", "4f", 0.25, 0.25, 0.5], ["O", "4i", 0.1, 0, 0.4], ["O", "4i", 0.3, 0, 0.2], ["O", "8j", 0.05, 0.25, 0.7], ["O", "8j", 0.15, 0.25, 0.1]]}}, "notes_on_the_results": {"notes": ["Relaxed Ba₃Sr₂Ti₅O₁₅: space group C2/m, 25 atoms in the primitive cell, 12.28 Å³ per atom, 5.77 g/cm³", "Neighbours: Ba1 and Ba2 have 12 O at 2.78 to 2.83 Å [BaO₁₂ cuboctahedron]. Sr has 12 O at 2.74 to 2.80 Å [SrO₁₂ cuboctahedron]. Ti1, Ti2 and Ti3 have 6 O at 1.95 to 2.00 Å [TiO₆ octahedron]. O1 has 2 Ti at 2.00 Å (180° apart) and 4 Ba (2 at 2.78 and 2 at 2.79 Å). O2 and O6 have 2 Ti at 1.96 to 1.98 Å (178 to 180° apart), 2 Ba at 2.79 to 2.83 Å and 2 Sr at 2.74 to 2.80 Å. O3 and O5 have 2 Ti at 1.97 to 1.98 Å (179 to 180° apart), 3 Ba at 2.79 to 2.82 Å and 1 Sr at 2.75 to 2.79 Å. O4 has 2 Ti at 1.95 Å (180° apart), 3 Sr (1 at 2.78 and 2 at 2.79 Å) and 1 Ba at 2.81 Å. The shortest Sr–Ti distance is 3.39 Å, Ba–Ti 3.41 Å, Ti–Ti 3.90 Å, Ba–Sr 3.94 Å, Ba–Ba 3.94 Å and Sr–Sr 3.94 Å.", "Elemental O couldn't be calculated in AM05, so there is no formation energy.", "Magnetism: no moments survive from a start with parallel spins.", "Band gap (AM05): 1.80 eV, indirect, from the zone-boundary point k = (1, 0, −0.5) to Γ. The least direct gap is 1.92 eV, at a point near k = (0.1, 0.06, 0.11). Here k is in the reciprocal axes of the conventional cell."]}, "run_times": {"this_calculation": ["The learned potential PET-MAD, first guess at the structure, which DFT may not use (25 atoms): 16 s on 4 vCPUs (AMD EPYC).", "VASP, AM05 single point, 2 runs (25 atoms): 88 s (16 k-points, spin-polarised, light settings) and 2.5 min (72 k-points) on 32 vCPUs.", "The learned potential PET-OMat, finite-difference Hessian to precondition DFT's relaxation (25 atoms): 10 s on 4 vCPUs (AMD EPYC).", "VASP, AM05 relaxation (25 atoms, 16 k-points, 3 steps): 4.2 min on 32 vCPUs (Intel Xeon).", "VASP, AM05 single point with band energies (25 atoms, 36 k-points, bands at 202 k-points): 12 min on 32 vCPUs (Intel Xeon).", "Together these used 11 vCPU-hours."]}}